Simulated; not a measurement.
{"title": "Diffusion of Si through ordered Ta₄N₃, as an interstitial", "series": ["Guests in ordered Ta₄N₃, between the sites", "Si in conducting nitrides, between the sites"], "method": "Plane-wave PAW DFT in our DFT code, in a neutral periodic cell of the ideal crystal, of fixed size, at 0 K, with no zero-point energy or spin–orbit coupling. The learned potentials PET-MAD-S 1.6 and PET-OMat-S 1.0 proposed starting structures, and give none of the values. r²SCAN relaxed them with quicker settings: a 2×2×2 k-mesh, a smearing of 0.2 eV, coarser grids, larger cores for a host's late metals, and plane waves that fade out around 390 eV. r²SCAN's energies are single points at those structures, on a 6×6×6 mesh (interpolated from a coarser one) with that cutoff at 510 eV and a search for lower electronic and magnetic states, and are extrapolated from a smearing of 0.1 eV to none. PBEsol, RPBE and optB86b-vdW gave single points on the coarse mesh, with spin only where r²SCAN has moments and with those structures stretched to each one's own lattice, and take r²SCAN's correction for the mesh. HSE06 did likewise at r²SCAN's lattice, for r²SCAN's lowest form and highest saddle alone, though a hybrid on so coarse a mesh is unreliable in a conductor. Tantalum has 13 valence electrons.", "search": "As the barrier was high, each potential first led a narrow search of its own. Since a low form had been set aside, a wider search let a displaced atom go about 6.1 Å from the guest, in place of 4.7. That one is kept, and with the quicker settings its highest saddle lay 0.10 eV lower in r²SCAN. In it the potential found 32 forms and tried 90 paths between them. Over all the searches, r²SCAN made 96 relaxations, screened the saddles that could matter by single points, and made 54 climbing-image elastic bands, from bent starts. No saddle's vibrations were calculated. The search lets the guest push out a host atom that stays near, but adds no other defect to the ideal crystal. This is diffusion through the perfect lattice, while in a real film grain boundaries are often much faster.", "definitions": "The migration barrier is the highest saddle of the lowest path found on which the guest can travel without end, over the defect's lowest form. The highest saddle over the guest's own element is the solution energy plus the barrier. The guest comes from diamond-cubic Si. A relaxation volume is by how much the defect would swell the crystal at a fixed shape (which the bulk modulus also assumes), and directions are on the conventional cell's three axes.", "known_errors": "Interstitials' barriers in compounds haven't been checked against measurements. In tests, a final mesh 1.6 times as dense moved 9 barriers by 0.01 eV on average (0.4% of their size, and 0.03 eV at most), and 21 vacancies' formation energies by 0.03 eV on average (1.4% of their size, and 0.13 eV at most). Cells of twice the size moved 14 barriers by 0.09 eV on average (3.0% of their size, and 0.39 eV at most), and 12 vacancies' formation energies by 0.07 eV on average (2.3% of their size, and 0.29 eV at most). VASP in our DFT code's place moved 7 barriers by 0.01 eV on average (0.3% of their size, and 0.02 eV at most), and 4 vacancies' formation energies by 0.01 eV on average (0.3% of their size, and 0.02 eV at most). The search can miss a lower path or form. Of 53 routes that a test searched again, twice as hard and with other potentials, 4 ended with a saddle or a resting form over 0.1 eV lower, and 2 with one that much higher, by up to 23% of the barrier. ", "host": {"name": "ordered Ta₄N₃", "structure": "Nb₄N₃ type, which is rock salt with ordered vacancies on a quarter of the nitrogen sites", "space_group": "I4/mmm (139)", "r²SCAN lattice constants, Å": [4.381, 4.381, 8.578], "r²SCAN bulk modulus, GPa": 324, "supercell": "112 sites, at least 12.26 Å from their images", "formation energy, eV per atom": {"r²SCAN": -1.06, "PBEsol": -1.1, "RPBE": -0.75, "optB86b-vdW": -1.09}, "r²SCAN mean Bader charges, e": {"Ta": 1.41, "N": -1.89}}, "values": {"migration barrier, eV": {"r²SCAN": 4.38, "PBEsol": 4.61, "RPBE": 4.17, "optB86b-vdW": 4.47, "HSE06": 4.42}, "solution energy, eV": {"r²SCAN": 3.91, "PBEsol": 3.66, "RPBE": 3.63, "optB86b-vdW": 3.63}, "highest saddle over the guest's own element, eV": {"r²SCAN": 8.28, "PBEsol": 8.26, "RPBE": 7.8, "optB86b-vdW": 8.11}, "directions": "That barrier is for travel within the (0 0 1) plane or any equivalent.", "migration barrier in all three dimensions (an upper bound), eV": {"PBEsol": 5.94, "RPBE": 5.42, "optB86b-vdW": 5.89}}, "rates": {"about": "Each is log₁₀ of a rate in s⁻¹, as ν exp(−E/kT) with that functional's energy. ν is 15 THz, the frequency in a sine-shaped well of the limiting hop's r²SCAN height, length and mass. That leaves out the entropy and the number of equivalent hops, which can add two or more decades, and an error of 0.1 eV is 0.75 decades at 400 °C.", "one interstitial's passages over the highest saddle": {"100 °C": {"r²SCAN": -45.9, "PBEsol": -49.0, "RPBE": -43.2, "optB86b-vdW": -47.2}, "400 °C": {"r²SCAN": -19.6, "PBEsol": -21.3, "RPBE": -18.0, "optB86b-vdW": -20.3}, "800 °C": {"r²SCAN": -7.4, "PBEsol": -8.5, "RPBE": -6.4, "optB86b-vdW": -7.8}}}, "the lowest form, in r²SCAN": {"form": "The guest lies off the sites, 1.99 Å from the nearest.", "guest's nearest atoms' distances, Å": {"Ta": [2.34, 2.34, 2.4, 2.4, 2.4, 2.4], "N": [3.03, 3.03]}, "guest's Bader charge, e": -0.91, "guest's Bader volume, Å³": 14.1, "guest's moment, μB": 0.0, "relaxation volume, Å³": 13.8, "atoms around the guest (x y z from it, Å)": "Ta 0.15 -0.09 2.33; Ta 0.15 -0.09 -2.33; Ta -2.40 -0.03 0.00; Ta 0.05 2.40 0.00; Ta 0.05 -2.40 0.00; Ta 2.40 -0.03 0.00; N -2.13 -0.03 2.16; N -2.13 -0.03 -2.16; N 0.04 2.16 2.16; N 0.04 2.16 -2.16; N -2.16 2.17 0.00; N -2.16 -2.22 0.00; N 0.04 -2.27 2.15; N 0.04 -2.27 -2.15; N 2.24 2.18 0.00; N 2.31 -0.02 2.14; N 2.31 -0.02 -2.14; N 2.24 -2.23 0.00"}, "the highest saddle, in r²SCAN": {"on a hop in which": "an atom of N moves 1.86 Å", "guest's nearest atoms' distances, Å": {"N": [1.77]}, "guest's Bader charge, e": -0.48, "guest's Bader volume, Å³": 12.5, "guest's moment, μB": 0.0, "relaxation volume, Å³": 20.2, "atoms around the guest (x y z from it, Å)": "N 1.26 -0.44 1.16; Ta -0.14 0.00 -2.34; Ta -0.21 2.32 -0.33; Ta -2.38 -0.11 -0.02; Ta -0.30 -0.07 2.38; Ta -0.03 -2.40 -0.20; Ta 2.43 -0.08 -0.37; N -0.14 2.12 2.06; N 2.03 2.16 -0.12; N -0.19 -2.28 2.16; N -2.37 2.13 -0.10; N 2.08 -0.05 -2.47; N -2.27 -2.30 -0.10; N -0.14 -2.28 -2.31; N -2.34 -0.07 -2.32"}, "path": {"about": "Energies here are r²SCAN's with the quicker settings, over form A, which is the lowest with the final ones. These hops can be repeated without end, and each round advances the guest by 2.19 Å along [0 1 0] on average.", "forms": {"A": {"energy, eV": 0.0, "form": "The guest lies off the sites, 1.99 Å from the nearest."}, "B": {"energy, eV": 1.72, "form": "The guest is on a site of N, 0.09 Å from its centre. An atom of N (3.1 Å from the guest) lies off the sites, 2.12 Å from an atom of Ta."}, "C": {"energy, eV": 3.66, "form": "The guest is on a site of N, 0.1 Å from its centre. Empty or shared site: N (3.1 Å from the guest). An atom of N lies off the sites, 1.74 Å from the guest. An atom of N (3.2 Å from the guest) lies off the sites, 2.12 Å from an atom of Ta."}, "D": {"energy, eV": 2.03, "form": "The guest is on a site of N, 0.04 Å from its centre. Empty or shared site: N (3.1 Å from the guest). An atom of N (3.2 Å from the guest) lies off the sites, 2.12 Å from an atom of Ta. An atom of N (3.2 Å from the guest) lies off the sites, 2.12 Å from an atom of Ta."}}, "hops": [{"from": "B", "to": "C", "in which": "an atom of N moves 1.9 Å", "top, eV": 4.1}, {"from": "C", "to": "D", "in which": "an atom of N moves 1.86 Å", "top, eV": 4.37}, {"from": "D", "to": "D", "in which": "the guest moves 3.19 Å", "top, eV": 4.26}, {"from": "D", "to": "C", "in which": "an atom of N moves 1.86 Å", "top, eV": 4.37}, {"from": "C", "to": "B", "in which": "an atom of N moves 1.9 Å", "top, eV": 4.1}]}, "notes_on_the_results": {"doubts": ["In r²SCAN this ideal crystal would gain by forming vacancies at any chemical potentials, so a real one probably differs from it, and nothing is given for an equilibrium."]}, "run_times": ["r²SCAN relaxation of the perfect supercell, in our DFT code (112 atoms): 73 s on 16 vCPUs (AMD EPYC).", "r²SCAN single points at the full cutoff, on the fine mesh with a search for lower electronic states, and on the coarse mesh, in our DFT code (112 atoms): 1,028 s on 16 vCPUs (AMD EPYC).", "single points in PBEsol, RPBE, optB86b-vdW, in our DFT code (112 atoms): 108 s on 8 vCPUs (AMD EPYC).", "relaxations of a reference crystal or molecule in each functional, in our DFT code, 8 runs (1 to 8 atoms): 5 to 128 s each on 8 vCPUs (AMD EPYC).", "a search for forms and paths with the learned potential PET-MAD-S 1.6, which only proposes structures, 2 runs (113 atoms): 1,461 to 4,525 s each on 8 vCPUs (AMD EPYC, Intel Xeon).", "a stretch of the search for the lowest path, which is many r²SCAN relaxations and elastic bands, in our DFT code, 16 runs (113 atoms): 5 to 4,155 s each on 16 vCPUs (AMD EPYC, Intel Xeon).", "a search for forms and paths with the learned potential PET-OMat-S 1.0, which only proposes structures (113 atoms): 3,775 s on 8 vCPUs (Intel Xeon).", "a stretch of the search for the lowest path, which is many r²SCAN relaxations and elastic bands, in our DFT code (113 atoms): 242 s on one H100.", "r²SCAN single points at the full cutoff, on the fine mesh with a search for lower electronic states, and on the coarse mesh, in our DFT code, 5 runs (113 atoms): 43 to 56 s each on one H100.", "single points in PBEsol, RPBE, optB86b-vdW, in our DFT code (113 atoms): 30 s on one H100.", "single points in HSE06, in our DFT code (113 atoms): 52 s on one H100."]}